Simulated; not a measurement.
{"material": "Pm-3m YMg(110) on C2/m As₂Te₃(201)", "family": "metals on semiconductors and insulators", "design": {"substrate": "As2Te3", "film": "YMg", "fit": 1}, "method": "One abrupt interface between two stoichiometric slabs in vacuum, at 0 K, with the film strained to the substrate. Indices are on the axes of each space group's standard setting. Each crystal was relaxed beforehand in r²SCAN+rVV10 in VASP. The learned potential PET-MAD ranked its faces and endings, and with D3 chose the arrangement, and but for magnetic metals and some other magnets set the film's thinning and inner displacements and each slab's far face, which DFT holds as they are. r²SCAN+rVV10 in our DFT code (PAW, 480 eV, dipole correction) relaxed up to 6 Å on each side of the interface, and the same atoms of each slab alone, for up to three pairs of endings. The values are those of the pair with the highest work of separation less the cost of its two cuts, which is the potential's less what the bare slabs gain in DFT. Band edges are those of the unstrained bulk crystals in HSE06, plus any spin–orbit shift from r²SCAN in VASP, lined up by the atoms' potentials in each slab's middle, and followed to the interface along any field there.", "check_against_measurements": {"summary": "The barriers were compared with published measurements on 249 pairs, whatever face was measured and with a pair's two barriers related by its measured gap, and were 0.45 eV off for electrons and 0.53 for holes (root mean square), with the largest misses on wide gaps. Their differences between two substrates under one metal beat predicting none, though for electrons only narrowly without the gaps of over 5 eV, but those between two metals on one substrate didn't: they were 0.44 eV off against 0.38, though 70% of those measured at 0.2 eV or more had the right sign. The works were compared with those of 62 pairs, mostly from liquid drops on ceramics or glass and then raised by 28% (the median by which the solid metals' calculated surface energies exceed their liquids' measured surface tensions), and were 0.76 J/m² too high on average, most of all on nitrides, SiC and diamond, and their differences were worse than predicting none (1.04 against 0.54 J/m²). The dipole is unchecked. Where two metals' barriers were calculated to differ by 0.65 eV or more, the measured difference was typically a third of that, so a ranking of metals is the calculation's, and may not hold in real contacts. The 25 electron barriers that were calculated at 0.6 eV or less, with 1.5 eV or more for holes, were 0.5 eV too low on average. About a fifth of the library was added after this comparison: most of its magnets, ordered alloys and semimetals, every crystal of over 24 atoms, and those with Pr, Nd or a noble gas. Eleven electron barriers with those metals, seven of them Cr's, were then 0.77 eV off, or 0.43 without Cr on BN, which was 2.2 eV too low. Three more were stopped unfinished.", "properties": {"electron barrier": {"bar": "missed, with an error in a change of substrate of 0.63 eV, against a bar of 0.40 and 1.31 for predicting no change", "least_change_taken_as_resolved": "0.65 eV"}, "hole barrier": {"bar": "missed, with an error in a change of substrate of 0.80 eV, against a bar of 0.40 and 1.71 for predicting no change", "least_change_taken_as_resolved": "0.8 eV"}}, "failed": {"a barrier's change between two metals on one substrate": "an error of 0.44 eV, against a bar of 0.40 and 0.38 for predicting no change", "work of separation": "an error in a change of 1.04 J/m², against a bar of 0.45 and 0.54 for predicting no change"}}, "known_limit": "Against measurements of liquid metals on crystals with a gap, this method's works of separation did worse than predicting no change. They are those of ideal, clean faces, and can be many times the measured ones, above all on diamond, SiC and nitrides. Our DFT code often warns that a k-mesh, which is shifted off Γ, lacks the crystal's symmetry. For 107 bulk crystals with that warning, the HSE06 gaps were within 0.1 eV of VASP's. Its effect on the slabs is untested.", "warnings": ["Spin–orbit coupling may close or invert As₂Te₃'s gap, which these edges don't allow for, so they may be out by a few tenths of an eV.", "Nothing tests how far the two crystals would react in time, or whether this interface could be grown. Other faces, endings or oxygen contents can give very different values."], "caution": "Some of these results are doubtful; see the notes after them.", "substrate": {"formula": "As2Te3", "space_group": "C2/m", "lattice_lengths_A": [14.653, 4.022, 10.022], "face": "(201)", "cells_in_the_ending": 1, "outer_planes_before_relaxing": "Te, Te at 0.6 Å, AsTe at 1.3 Å, As at 1.9 Å", "on_the_relaxed_bare_face": "each element's outermost atom lies at a depth of 0.0 Å for Te and 1.4 Å for As", "hse06_gap_eV": 0.67, "r2scan_rvv10_gap_without_spin_orbit_coupling_eV": 0.57, "spin_orbit_coupling_included": true, "bare_ionisation_energy_eV": 4.99, "bare_electron_affinity_eV": 4.32}, "film": {"formula": "YMg", "space_group": "Pm-3m", "lattice_lengths_A": [3.802, 3.802, 3.802], "face": "(110)", "cells_in_the_ending": 1, "outer_planes_before_relaxing": "YMg, YMg at 2.7 Å", "on_the_relaxed_bare_face": "each element's outermost atom lies at a depth of 0.0 Å for Mg and 0.2 Å for Y", "note": "The lattice lengths are the unstrained crystal's, and the bare levels the strained film's.", "bare_work_function_eV": 3.8}, "fit": "8 cells of YMg(110) on 3 of As₂Te₃(201), with [1-13] along [010], in 155.4 Å² and 200 atoms; the film is strained by −0.5% and −4.5% in the plane and +1.8% along its normal", "values": {"electron_barrier_eV": 0.18, "hole_barrier_eV": 0.49, "work_of_separation_J_per_m2": 2.12, "shortest_distance_across_A": 2.66, "interface_dipole_eV": -0.7}, "standard_errors": {}, "definitions": {"electron_barrier_eV": "The substrate's conduction edge less the Fermi level.", "hole_barrier_eV": "The Fermi level less the substrate's valence edge.", "work_of_separation_J_per_m2": "The energy to part the interface into two relaxed slabs, with the film still strained.", "shortest_distance_across_A": "The shortest distance between an atom of the substrate and one of the film.", "interface_dipole_eV": "How far joining raises the film's levels against the substrate's, from where a common vacuum level puts them."}, "search": ["the learned potential PET-MAD, with D3's dispersion, relaxed 32 placings, and has a work of separation of 2.16 J/m² for this one", "As₂Te₃ ends, before relaxing and in one cell of its face, in Te, Te at 0.6 Å, AsTe at 1.3 Å, As at 1.9 Å", "YMg ends, before relaxing and in one cell of its face, in YMg, YMg at 2.7 Å"], "other_endings": [], "bonding": "shortest distance across 2.66 Å (Mg–As, the film's atom first); contacts within 1.17 times their covalent radii and 0.7 Å of both atoms' shortest: Mg–As 1.3 per nm² at 2.66–2.70 Å, Mg–Te 5.1 per nm² at 2.69–2.99 Å, Y–As 3.9 per nm² at 2.72–3.17 Å, Y–Te 14.2 per nm² at 2.92–3.34 Å", "structure": {"cell_A": [[-12.065, 0.0, 0.0], [-2.011, -12.884, 0.0], [0.0, 0.0, 48.0]], "symbols": "Te Te As Te As As Te As Te Te Te Te As Te As As Te As Te Te Te Te As Te As As Te As Te Te Te Te As Te As As Te As Te Te Te Te As Te As As Te As Te Te Te Te As Te As As Te As Te Te Te Te As Te As As Te As Te Te Te Te As Te As As Te As Te Te Te Te As Te As As Te As Te Te Te Te As Te As As Te As Te Te Te Te As Te As As Te As Te Te Te Te As Te As As Te As Te Te Y Mg Y Mg Y Mg Y Mg Y Mg Y Mg Y Mg Y Mg Y Mg Y Mg Y Mg Y Mg Y Mg Y Mg Y Mg Y Mg Y Mg Y Mg Y Mg Y Mg Y Mg Y Mg Y Mg Y Mg Y Mg Y Mg Y Mg Y Mg Y Mg Y Mg Y Mg Y Mg Y Mg Y Mg Y Mg Y Mg Y Mg Y Mg Y Mg Y Mg", "substrate_atoms": 120, "positions_from_the_learned_potential_A": [[-10.05, -12.17, 6.63], [-8.04, -8.79, 7.19], [-8.03, -1.55, 7.93], [-10.06, -5.15, 7.89], [-8.04, -11.18, 8.47], [-10.06, -8.05, 9.07], [-10.04, -1.14, 9.67], [-8.04, -4.76, 9.67], [-10.05, -10.43, 10.36], [-8.04, -7.06, 10.96], [-10.05, -3.83, 12.28], [-8.04, -0.46, 12.92], [-10.05, -6.16, 13.51], [-8.04, -9.83, 13.66], [-8.04, -2.9, 14.2], [-8.04, -12.61, 14.77], [-8.04, -5.69, 15.3], [-10.05, -9.36, 15.45], [-10.05, -2.17, 16.05], [-10.05, -11.69, 16.69], [-8.04, -8.46, 17.96], [-10.05, -5.09, 18.6], [-8.04, -10.79, 19.19], [-8.04, -1.57, 19.34], [-10.05, -7.53, 19.88], [-8.04, -4.36, 20.45], [-10.05, -10.32, 20.99], [-10.05, -1.1, 21.13], [-8.04, -6.8, 21.73], [-10.05, -3.43, 22.37], [-8.1, -0.36, 23.97], [-7.99, -9.72, 24.43], [-6.48, -3.13, 25.44], [-9.98, -6.02, 25.05], [-8.14, -12.22, 25.48], [-9.92, -8.49, 26.0], [-9.92, -3.64, 28.18], [-7.63, -5.2, 26.13], [-9.98, -11.4, 27.93], [-8.19, -7.8, 28.15], [-6.03, -12.17, 6.63], [-4.02, -8.79, 7.19], [-4.01, -1.55, 7.93], [-6.04, -5.15, 7.89], [-4.02, -11.18, 8.47], [-6.04, -8.05, 9.07], [-6.02, -1.14, 9.67], [-4.02, -4.76, 9.67], [-6.03, -10.43, 10.36], [-4.02, -7.06, 10.96], [-6.03, -3.83, 12.28], [-4.02, -0.46, 12.92], [-6.03, -6.16, 13.51], [-4.02, -9.83, 13.66], [-4.02, -2.9, 14.2], [-4.02, -12.61, 14.77], [-4.02, -5.69, 15.3], [-6.03, -9.36, 15.45], [-6.03, -2.17, 16.05], [-6.03, -11.69, 16.69], [-4.02, -8.46, 17.96], [-6.03, -5.09, 18.6], [-4.02, -10.79, 19.19], [-4.02, -1.57, 19.34], [-6.03, -7.53, 19.88], [-4.02, -4.36, 20.45], [-6.03, -10.32, 20.99], [-6.03, -1.1, 21.13], [-4.02, -6.8, 21.73], [-6.03, -3.43, 22.37], [-4.11, -0.42, 23.97], [-4.08, -9.82, 24.33], [-4.43, -4.4, 26.1], [-5.82, -6.57, 24.8], [-4.09, -12.33, 25.39], [-5.9, -8.97, 26.14], [-6.46, -1.97, 28.43], [-4.83, -5.49, 28.21], [-6.04, -11.59, 28.11], [-3.8, -8.57, 28.35], [-2.0, -12.17, 6.63], [-12.06, -8.79, 7.19], [-12.05, -1.55, 7.93], [-2.02, -5.15, 7.89], [-12.07, -11.18, 8.47], [-2.01, -8.05, 9.07], [-2.0, -1.14, 9.67], [-12.06, -4.76, 9.67], [-2.0, -10.43, 10.36], [-12.06, -7.06, 10.96], [-2.01, -3.83, 12.28], [-12.06, -0.46, 12.92], [-2.01, -6.16, 13.51], [-12.06, -9.83, 13.66], [-12.06, -2.9, 14.2], [-12.06, -12.61, 14.77], [-12.06, -5.69, 15.3], [-2.01, -9.36, 15.45], [-2.01, -2.17, 16.05], [-2.01, -11.69, 16.69], [-12.06, -8.46, 17.96], [-2.01, -5.09, 18.6], [-12.06, -10.79, 19.19], [-12.06, -1.57, 19.34], [-2.01, -7.53, 19.88], [-12.06, -4.36, 20.45], [-2.01, -10.32, 20.99], [-2.01, -1.1, 21.13], [-12.06, -6.8, 21.73], [-2.01, -3.43, 22.37], [-12.13, -0.53, 24.0], [-12.05, -9.68, 24.15], [-0.8, -3.4, 26.56], [-1.77, -6.54, 25.61], [-12.14, -12.13, 25.26], [-1.87, -9.13, 26.02], [-2.97, -2.12, 27.35], [-0.9, -5.44, 27.88], [-13.9, -12.82, 28.07], [-12.12, -8.79, 28.28], [-8.32, -11.85, 41.17], [-3.54, -0.58, 41.37], [-5.19, -1.37, 38.64], [-6.69, -11.03, 38.52], [-8.33, -11.83, 35.86], [-3.55, -0.56, 35.86], [-5.07, -1.33, 33.17], [-6.7, -11.01, 33.11], [-8.13, -12.12, 30.13], [-2.98, -0.45, 30.24], [-7.31, -5.41, 41.17], [-4.54, -7.02, 41.37], [-6.19, -7.81, 38.64], [-5.69, -4.59, 38.52], [-7.32, -5.39, 35.86], [-4.55, -7.0, 35.86], [-6.21, -7.77, 33.23], [-5.77, -4.56, 32.72], [-7.37, -5.02, 29.14], [-4.65, -6.78, 30.52], [-5.05, -10.24, 41.17], [-2.28, -11.85, 41.37], [-3.93, -12.64, 38.64], [-3.43, -9.42, 38.52], [-5.06, -10.22, 35.86], [-2.29, -11.83, 35.86], [-3.89, -12.6, 33.17], [-3.47, -9.39, 33.25], [-5.08, -10.11, 30.5], [-2.09, -12.0, 30.63], [-4.04, -3.8, 41.17], [-1.28, -5.41, 41.37], [-2.93, -6.2, 38.64], [-2.42, -2.97, 38.52], [-4.05, -3.78, 35.86], [-1.29, -5.39, 35.86], [-2.96, -6.17, 33.22], [-2.3, -2.93, 32.64], [-4.18, -3.43, 29.92], [-1.61, -5.39, 30.55], [-1.78, -8.63, 41.17], [-11.08, -10.24, 41.37], [-12.73, -11.03, 38.64], [-12.22, -7.81, 38.52], [-1.79, -8.61, 35.86], [-11.09, -10.22, 35.86], [-12.72, -11.0, 33.23], [-12.09, -7.74, 32.97], [-1.84, -8.64, 30.57], [-10.99, -10.31, 30.47], [-0.78, -2.19, 41.17], [-10.07, -3.8, 41.37], [-11.72, -4.59, 38.64], [-11.22, -1.36, 38.52], [-0.78, -2.17, 35.86], [-10.08, -3.78, 35.86], [-11.77, -4.61, 33.19], [-11.15, -1.38, 32.66], [-0.55, -2.57, 29.31], [-9.92, -3.68, 30.93], [-10.58, -7.02, 41.17], [-7.81, -8.63, 41.37], [-9.46, -9.42, 38.64], [-8.96, -6.2, 38.52], [-10.59, -7.0, 35.86], [-7.82, -8.61, 35.86], [-9.46, -9.51, 33.25], [-8.99, -6.19, 32.67], [-10.77, -6.47, 29.42], [-8.03, -8.5, 30.74], [-9.57, -0.58, 41.17], [-6.81, -2.19, 41.37], [-8.46, -2.98, 38.64], [-9.96, -12.64, 38.52], [-9.58, -0.56, 35.86], [-6.82, -2.17, 35.86], [-8.49, -3.03, 33.47], [-10.02, -12.77, 32.8], [-9.3, -0.82, 29.26], [-7.07, -2.31, 31.05]], "relaxed_positions_A": [[-10.05, -12.17, 6.63], [-8.04, -8.79, 7.19], [-8.03, -1.55, 7.93], [-10.06, -5.15, 7.89], [-8.04, -11.18, 8.47], [-10.06, -8.05, 9.07], [-10.04, -1.14, 9.67], [-8.04, -4.76, 9.67], [-10.05, -10.43, 10.36], [-8.04, -7.06, 10.96], [-10.05, -3.83, 12.28], [-8.04, -0.46, 12.92], [-10.05, -6.16, 13.51], [-8.04, -9.83, 13.66], [-8.04, -2.9, 14.2], [-8.04, -12.61, 14.77], [-8.04, -5.69, 15.3], [-10.05, -9.36, 15.45], [-10.05, -2.17, 16.05], [-10.05, -11.69, 16.69], [-8.04, -8.46, 17.96], [-10.05, -5.09, 18.6], [-8.04, -10.79, 19.19], [-8.04, -1.57, 19.34], [-10.05, -7.53, 19.88], [-8.04, -4.36, 20.45], [-10.05, -10.32, 20.99], [-10.05, -1.1, 21.13], [-8.04, -6.8, 21.73], [-10.05, -3.43, 22.37], [-8.11, -0.43, 23.96], [-7.99, -9.77, 24.36], [-6.49, -3.15, 25.54], [-9.97, -6.04, 25.06], [-8.13, -12.24, 25.43], [-9.9, -8.49, 25.98], [-9.89, -3.63, 28.1], [-7.6, -5.24, 26.19], [-9.99, -11.44, 27.87], [-8.18, -7.8, 28.14], [-6.03, -12.17, 6.63], [-4.02, -8.79, 7.19], [-4.01, -1.55, 7.93], [-6.04, -5.15, 7.89], [-4.02, -11.18, 8.47], [-6.04, -8.05, 9.07], [-6.02, -1.14, 9.67], [-4.02, -4.76, 9.67], [-6.03, -10.43, 10.36], [-4.02, -7.06, 10.96], [-6.03, -3.83, 12.28], [-4.02, -0.46, 12.92], [-6.03, -6.16, 13.51], [-4.02, -9.83, 13.66], [-4.02, -2.9, 14.2], [-4.02, -12.61, 14.77], [-4.02, -5.69, 15.3], [-6.03, -9.36, 15.45], [-6.03, -2.17, 16.05], [-6.03, -11.69, 16.69], [-4.02, -8.46, 17.96], [-6.03, -5.09, 18.6], [-4.02, -10.79, 19.19], [-4.02, -1.57, 19.34], [-6.03, -7.53, 19.88], [-4.02, -4.36, 20.45], [-6.03, -10.32, 20.99], [-6.03, -1.1, 21.13], [-4.02, -6.8, 21.73], [-6.03, -3.43, 22.37], [-4.1, -0.5, 23.91], [-4.03, -9.86, 24.27], [-4.4, -4.37, 26.06], [-5.84, -6.6, 24.78], [-4.08, -12.37, 25.32], [-5.87, -8.99, 26.04], [-6.38, -1.93, 28.44], [-4.9, -5.43, 28.19], [-6.03, -11.62, 28.16], [-3.75, -8.65, 28.36], [-2.0, -12.17, 6.63], [-12.06, -8.79, 7.19], [-12.05, -1.55, 7.93], [-2.02, -5.15, 7.89], [-12.07, -11.18, 8.47], [-2.01, -8.05, 9.07], [-2.0, -1.14, 9.67], [-12.06, -4.76, 9.67], [-2.0, -10.43, 10.36], [-12.06, -7.06, 10.96], [-2.01, -3.83, 12.28], [-12.06, -0.46, 12.92], [-2.01, -6.16, 13.51], [-12.06, -9.83, 13.66], [-12.06, -2.9, 14.2], [-12.06, -12.61, 14.77], [-12.06, -5.69, 15.3], [-2.01, -9.36, 15.45], [-2.01, -2.17, 16.05], [-2.01, -11.69, 16.69], [-12.06, -8.46, 17.96], [-2.01, -5.09, 18.6], [-12.06, -10.79, 19.19], [-12.06, -1.57, 19.34], [-2.01, -7.53, 19.88], [-12.06, -4.36, 20.45], [-2.01, -10.32, 20.99], [-2.01, -1.1, 21.13], [-12.06, -6.8, 21.73], [-2.01, -3.43, 22.37], [-12.11, -0.59, 23.95], [-12.05, -9.67, 24.09], [-0.77, -3.4, 26.59], [-1.76, -6.52, 25.64], [-12.12, -12.11, 25.2], [-1.82, -9.11, 26.02], [-2.99, -2.19, 27.29], [-0.95, -5.44, 27.96], [-13.87, -12.86, 28.01], [-12.09, -8.79, 28.28], [-8.32, -11.86, 41.18], [-3.55, -0.58, 41.38], [-5.2, -1.37, 38.64], [-6.7, -11.03, 38.53], [-8.33, -11.84, 35.87], [-3.56, -0.56, 35.87], [-5.08, -1.3, 33.18], [-6.72, -11.02, 33.1], [-8.16, -12.1, 30.15], [-3.03, -0.45, 30.29], [-7.32, -5.41, 41.18], [-4.55, -7.03, 41.38], [-6.2, -7.81, 38.64], [-5.7, -4.59, 38.53], [-7.33, -5.4, 35.87], [-4.56, -7.01, 35.87], [-6.19, -7.78, 33.2], [-5.75, -4.54, 32.76], [-7.39, -5.02, 29.22], [-4.58, -6.81, 30.45], [-5.06, -10.25, 41.18], [-2.29, -11.86, 41.38], [-3.94, -12.64, 38.64], [-3.43, -9.42, 38.53], [-5.07, -10.23, 35.87], [-2.3, -11.84, 35.87], [-3.91, -12.6, 33.18], [-3.45, -9.39, 33.25], [-5.06, -10.14, 30.52], [-2.11, -12.01, 30.57], [-4.05, -3.8, 41.18], [-1.28, -5.42, 41.38], [-2.93, -6.2, 38.64], [-2.43, -2.98, 38.53], [-4.06, -3.78, 35.87], [-1.3, -5.4, 35.87], [-2.97, -6.2, 33.24], [-2.35, -2.96, 32.7], [-4.17, -3.47, 29.96], [-1.55, -5.38, 30.59], [-1.79, -8.64, 41.18], [-11.09, -10.25, 41.38], [-12.74, -11.03, 38.64], [-12.23, -7.81, 38.53], [-1.8, -8.62, 35.87], [-11.1, -10.23, 35.87], [-12.73, -11.01, 33.23], [-12.12, -7.76, 33.04], [-1.81, -8.64, 30.59], [-11.0, -10.32, 30.45], [-0.78, -2.19, 41.18], [-10.08, -3.8, 41.38], [-11.73, -4.59, 38.64], [-11.23, -1.37, 38.53], [-0.79, -2.17, 35.87], [-10.09, -3.78, 35.87], [-11.78, -4.62, 33.17], [-11.16, -1.37, 32.64], [-0.55, -2.6, 29.3], [-9.93, -3.69, 30.88], [-10.59, -7.02, 41.18], [-7.82, -8.64, 41.38], [-9.47, -9.42, 38.64], [-8.96, -6.2, 38.53], [-10.6, -7.01, 35.87], [-7.83, -8.62, 35.87], [-9.48, -9.51, 33.25], [-9.0, -6.21, 32.65], [-10.73, -6.45, 29.38], [-8.04, -8.56, 30.72], [-9.58, -0.58, 41.18], [-6.81, -2.19, 41.38], [-8.46, -2.98, 38.64], [-9.97, -12.64, 38.53], [-9.59, -0.56, 35.87], [-6.82, -2.17, 35.87], [-8.49, -3.04, 33.45], [-10.03, -12.77, 32.84], [-9.29, -0.85, 29.28], [-7.06, -2.31, 31.03]], "largest_force_eV_per_A": 0.069}, "notes_on_the_results": {"warnings": ["The joined cell has rearranged, moving an atom of As in As₂Te₃ by 2.2 Å and an atom of Y in YMg by 1.2 Å, and another search could end elsewhere.", "The crystals have begun to react or mix, and the values include that. These atoms have lost at least half of their shortest bonds to their own crystal, and are bonded to the other: 1 Te of As₂Te₃ (from As to Mg) and 2 As of As₂Te₃ (from Te to Mg)."]}, "run_times": ["structure search with the learned potential PET-MAD and D3 (200 atoms): 517 s on 16 vCPUs (AMD EPYC).", "r²SCAN+rVV10 potentials and edges of a bulk crystal in our DFT code (10 atoms): 6 s on 16 vCPUs (AMD EPYC).", "HSE06 band edges of a bulk crystal in our DFT code (10 atoms): 19 s on 16 vCPUs (AMD EPYC).", "r²SCAN+rVV10 relaxation of a slab in our DFT code, 3 runs (80 to 200 atoms): 39 to 1,192 s each on 16 vCPUs (AMD EPYC).", "r²SCAN+rVV10 single point of a slab in our DFT code (200 atoms): 552 s on 60 vCPUs (AMD EPYC).", "r²SCAN+rVV10 single point of a slab in our DFT code, 2 runs (80 to 120 atoms): 85 to 296 s each on 16 vCPUs (AMD EPYC)."]}